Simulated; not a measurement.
{"property": "nucleation of a metal on a surface: a small cluster, flat against heaped", "metal": "Mn", "atoms": 5, "substrate": "bare Si(100), with buckled dimers (p(2×2))", "series": ["Mn clusters on bare Si(100), with buckled dimers (p(2×2)), by the number of atoms", "Clusters of 5 atoms on bare Si(100), with buckled dimers (p(2×2)), by the metal", "Clusters of 5 Mn atoms, by the substrate"], "slab": "The slab was cut from the bulk crystal, with 7 atomic layers and an H-capped back. The lowest 2 layers and their H are held. Its cell has 72 atoms. The p(2×2) buckling stands in for the real face's closely related c(4×2).", "method": "Plane-wave PAW DFT, with a dipole correction, a 2×2 k-mesh shifted off Γ and 0.03 eV of Gaussian smearing, from which the energies are extrapolated to none. r²SCAN+rVV10 (cutoff 510 eV) chose the structures. PBEsol (510 eV) and rev-vdW-DF2 (510 eV) relaxed those again wherever they give a value, with no wider search. All are on r²SCAN+rVV10's lattice. In the DFT code each final energy had a search for lower electronic states with collinear spins, which doesn't try every magnetic order. There is no spin–orbit, zero-point or thermal term, and no vibrations were calculated. The free atom is in each method's lowest state, which needn't be the real atom's.", "search": "The learned potentials PET-MAD-S v1.6.0 and PET-OMat-S v1.0.0 (with D3) and a third one relaxed 630 random, grown and altered starts, some of them as deep as the lone adatom, and any that split or came within 4.3 Å of its periodic image was dropped. r²SCAN+rVV10 at 450 eV on a 1×1 k-mesh shifted off Γ began to relax 45 of their low structures, and went on with 9, of which 3 had the full settings. A potential also chose some of the relaxations' steps, but every structure here ends on DFT's own forces (at most 0.06 eV/Å, or 0.08 in the other relaxed methods). HSE06+D3(BJ)'s values for the lone adatom are from another structure, which another search had chosen, and which is 0.84 eV lower in that method. The lone adatom was relaxed from a structure that another search had found.", "definitions": "A cluster is heaped if an atom sits on top of others, or stands over 1.2 Å above one and clearly further from the slab, so an upright one counts. Any other is called flat, and can be tilted, puckered or even three-dimensional. Either may be a saddle. One under which a bond of the slab has parted counts apart, as reacted. Reactions, alloying and defects weren't searched for. But for their difference, the energies are of the lower of flat and heaped, and a positive binding is a gain.", "known_errors": "This method missed our own marks against measurements. In r²SCAN+rVV10, dimers' binding on metals had a median error of 47% (0.09 eV; always guessing the measured median gives 34%), too strong in 6 of 14, with the right sign in 10 of 11 changes over 0.1 eV. Lone atoms' binding, nearly all on metals, had a median error of 26% (0.53 eV; always guessing the measured median gives 15%), too strong in 21 of 26, with the right sign in 48 of 62 changes over 0.1 eV. Whether the flat cluster of six is the lower gave the observed wetting in 50 of 59 pairs, and wrongly said 'wets' in 9 and 'does not wet' in 0, while guessing that metals alone are wetted gets 50. No nitride, silica or passivated face was among these. A search of twice the effort from another seed, on 25 random pairs of this sort, ended over 0.1 eV lower for 8 of 129 structures and as much higher for 1 (by at most 1.2 eV, or 11% of that one's binding against free atoms). It found 6 forms that the first hadn't, and missed 3. With a denser mesh (and a metal one layer thicker) or a wider sheet, the binding per atom of 12 clusters of four against free atoms moved by at most 0.09 eV (2%). Heaped less flat moved by at most 0.11 eV (10% of its mean size), but for one case whose new search missed the lowest heap, by 2.0 eV.", "doubts": ["Some of these results are doubtful; see the notes after them."], "note": "Its flat form's atoms differ in height by 1.8 Å, so that form isn't a level layer.", "energies_eV": {"heaped less flat, for the whole cluster (positive if flat is lower)": {"r²SCAN+rVV10": 1.1, "PBEsol": 0.11, "rev-vdW-DF2": 0.63}, "binding per atom, against lone adatoms": {"r²SCAN+rVV10": -0.11, "PBEsol": -1.44, "rev-vdW-DF2": -0.84}, "binding of the last atom, against a lone adatom": {"r²SCAN+rVV10": 0.19, "PBEsol": -1.44, "rev-vdW-DF2": -0.84}, "binding per atom, against free atoms": {"r²SCAN+rVV10": 3.24, "PBEsol": 3.67, "rev-vdW-DF2": 3.11}, "binding against two clusters, of 3 and 2 atoms": {"r²SCAN+rVV10": 0.56, "PBEsol": 0.73, "rev-vdW-DF2": 0.71}}, "agreement_on_the_sign": {"heaped less flat, for the whole cluster (positive if flat is lower)": "all 3 methods agree", "binding per atom, against lone adatoms": "all 3 methods agree"}, "structures_in_r²SCAN+rVV10": {"surface_cell_ang": [[10.87, 0.0], [0.0, 10.87]], "flat": {"shape": "planar", "raised_atoms": 0, "distances_between_neighbours_ang": [2.73, 2.73, 2.93, 2.93, 2.94], "each_atom's_nearest_in_the_slab_ang": ["Si 2.70, Si 2.70, Si 2.83, Si 2.83, Si 2.87, Si 2.97", "Si 2.44, Si 2.47, Si 2.66", "Si 2.42, Si 2.45", "Si 2.44, Si 2.47, Si 2.66", "Si 2.42, Si 2.45"], "heights_over_the_clean_slab's_highest_atom_but_H_ang": [-0.64, 0.94, 1.16, 0.94, 1.16], "largest_move_of_a_slab_atom_but_H_ang": 0.68, "bader_charge_e": 2.71, "atoms'_Hirshfeld_moments_muB": [4.2, -4.4, 4.4, -4.4, 4.4], "moment_of_the_cell_muB": 5.0, "highest_filled_and_lowest_empty_level_on_the_mesh_from_the_vacuum_eV": [-4.29, -3.72], "binding_within_the_cluster_lifted_off_and_frozen_eV": 3.1, "binding_of_that_frozen_cluster_to_the_slab_eV": 13.11, "distance_to_its_periodic_image_ang": 6.6, "atoms_from_its_middle_ang": ["Mn 0.96 0.96 -1.35", "Mn 0.82 -1.26 0.23", "Mn -3.36 2.85 0.45", "Mn -1.26 0.82 0.23", "Mn 2.85 -3.36 0.45"], "nearest_slab_atoms_ang": ["Si -5.23 2.05 -0.87", "Si 2.05 -5.23 -0.87", "Si 2.93 -0.84 -0.93", "Si -0.84 2.93 -0.93", "Si 4.73 -2.52 -0.88", "Si -2.52 4.73 -0.88", "Si 0.36 -3.41 -0.91", "Si -3.41 0.36 -0.91", "Si 1.15 -1.67 -2.38", "Si -1.67 1.15 -2.38", "Si -0.26 -0.25 -3.65", "Si 3.73 -4.22 -2.24", "Si -4.22 3.73 -2.24", "Si 2.47 2.48 -3.41", "Si 3.90 1.02 -2.11", "Si 1.02 3.90 -2.11"]}, "heaped": {"shape": "three-dimensional", "raised_atoms": 1, "distances_between_neighbours_ang": [2.58, 2.69, 2.7, 2.71, 2.72, 2.93, 3.01, 3.24], "each_atom's_nearest_in_the_slab_ang": ["Si 2.50, Si 2.54, Si 2.59", "Si 2.51, Si 2.58, Si 2.62", "Si 2.47", "Si 2.59, Si 2.62, Si 2.75, Si 2.75, Si 2.89, Si 2.92", "Si 2.47, Si 2.66, Si 2.74"], "heights_over_the_clean_slab's_highest_atom_but_H_ang": [0.95, 0.84, 1.25, -1.1, 1.0], "largest_move_of_a_slab_atom_but_H_ang": 0.63, "bader_charge_e": 2.16, "atoms'_Hirshfeld_moments_muB": [4.4, -4.1, -4.1, 3.8, 4.5], "moment_of_the_cell_muB": 7.0, "highest_filled_and_lowest_empty_level_on_the_mesh_from_the_vacuum_eV": [-4.41, -3.95], "binding_within_the_cluster_lifted_off_and_frozen_eV": 5.32, "binding_of_that_frozen_cluster_to_the_slab_eV": 9.79, "distance_to_its_periodic_image_ang": 6.1, "atoms_from_its_middle_ang": ["Mn -0.41 -2.41 0.36", "Mn 1.66 0.09 0.25", "Mn -1.25 0.14 0.66", "Mn -0.23 -0.21 -1.69", "Mn 0.23 2.39 0.41"], "nearest_slab_atoms_ang": ["Si 0.55 4.54 -0.75", "Si -2.19 1.90 -0.78", "Si 1.75 -2.15 -0.87", "Si -1.16 -4.59 -0.69", "Si 2.48 -0.18 -2.18", "Si -1.74 -1.45 -3.38", "Si -0.23 -2.92 -2.17", "Si 1.01 1.29 -3.44", "Si 4.04 0.75 -0.61", "Si -0.38 2.77 -2.14", "Si -3.13 -0.01 -1.98", "Si -0.37 -0.08 -4.79"]}}, "lone_adatom": {"binding_against_the_free_atom_eV": {"r²SCAN+rVV10": 3.35, "PBEsol": 5.1, "rev-vdW-DF2": 3.95}, "in_r²SCAN+rVV10": {"each_atom's_nearest_in_the_slab_ang": ["Si 2.24, Si 2.40, Si 2.40, Si 2.53, Si 2.56, Si 2.56"], "heights_over_the_clean_slab's_highest_atom_but_H_ang": [-1.96], "largest_move_of_a_slab_atom_but_H_ang": 1.06, "atoms'_Hirshfeld_moments_muB": [1.7], "moment_of_the_cell_muB": 1.0, "highest_filled_and_lowest_empty_level_on_the_mesh_from_the_vacuum_eV": [-4.83, -4.48]}}, "free_atom's_unpaired_electrons": {"r²SCAN+rVV10": 5.0, "PBEsol": 5.0, "rev-vdW-DF2": 5.0, "HSE06+D3(BJ)": 5.0}, "clean_slab_in_r²SCAN+rVV10": {"band_edges_from_the_vacuum_on_a_2x2_mesh_through_Gamma_eV": [-5.36, -4.98]}, "other_runs": "Those of the lone adatom, the clean slab and the other references are in this pair's record of two atoms, and each smaller cluster's in its own.", "notes_on_the_results": {"doubts": ["The lone adatom lies 2.0 Å below the slab's highest atom but H, and so in the surface or a hollow of it.", "An atom of the heaped cluster of 4 lies 2.8 Å below the slab's highest atom but H, and so in the surface or a hollow of it.", "An atom of the flat cluster lies 0.6 Å below the slab's highest atom but H, and so in the surface or a hollow of it.", "Under the heaped cluster, a slab atom over 4.5 Å away moved by 0.5 Å, so its energy may include a change of the surface itself.", "An atom of the heaped cluster lies 1.1 Å below the slab's highest atom but H, and so in the surface or a hollow of it.", "In r²SCAN+rVV10 the lone adatom has sunk into the surface, while 4 of the 5 atoms of the cluster that the energies use lie over 1.5 Å higher. So its bindings against lone adatoms include the cost of bringing those up, and don't say how atoms bind when they meet on top of the surface.", "The lowest cluster of 2 lies at another depth than this size's, by over 1.5 Å. So a binding that counts from such a one includes a change of place, and can be large and of either sign.", "With 2 Mn a reacted structure lies lower in r²SCAN+rVV10, so the intact ones that the energies use are only metastable.", "The program questioned the state or energy of the lone adatom in HSE06+D3(BJ) (dispersion_reference_change), the flat cluster of 4 in HSE06+D3(BJ) (dispersion_reference_change), the heaped cluster of 4 in HSE06+D3(BJ) (dispersion_reference_change) and the clean slab in HSE06+D3(BJ) (dispersion_reference_change)."]}, "run_times": ["relaxations with a learned potential, and not DFT, 5 runs (77 atoms): 1 to 22 s each on one shared H100.", "search for a cluster's structures on the learned potential PET-MAD-S v1.6.0 (77 atoms): 1,104 s on 8 vCPUs (AMD EPYC).", "search for a cluster's structures on the learned potential PET-OMat-S v1.0.0 (77 atoms): 660 s on 8 vCPUs (AMD EPYC).", "r²SCAN+rVV10 points of a first look at a cluster, in the DFT code, 11 runs (77 atoms): 115 to 195 s each on 8 vCPUs (AMD EPYC, AMD EPYC 9755, Intel Xeon).", "r²SCAN+rVV10 points of a first look at a cluster (first steps chosen on PET-MAD-S v1.6.0, corrected to them), in the DFT code, 9 runs (77 atoms): 106 to 381 s each on 8 vCPUs (AMD EPYC, AMD EPYC 9755, Intel Xeon).", "r²SCAN+rVV10 points of a first look at a cluster (first steps chosen on PET-OMat-S v1.0.0, corrected to them), in the DFT code, 7 runs (77 atoms): 108 to 323 s each on 8 vCPUs (AMD EPYC, AMD EPYC 9755, Intel Xeon).", "r²SCAN+rVV10 points that relax a cluster (first steps chosen on PET-OMat-S v1.0.0, corrected to them), in the DFT code, 6 runs (77 atoms): 132 to 388 s each on 8 vCPUs (AMD EPYC, Intel Xeon).", "r²SCAN+rVV10 points that relax a cluster, in the DFT code, 3 runs (77 atoms): 32 to 201 s each on 8 vCPUs (AMD EPYC).", "r²SCAN+rVV10 points that relax a cluster, with the search for lower states, in the DFT code, 2 runs (77 atoms): 1,054 to 1,373 s each on 16 vCPUs (AMD EPYC, Intel Xeon).", "r²SCAN+rVV10 points that relax a cluster, with the search for lower states (first steps chosen on PET-OMat-S v1.0.0, corrected to them), in the DFT code (77 atoms): 317 s on 16 vCPUs (AMD EPYC).", "search for a cluster's structures at the lone adatom's depth, on the learned potential PET-MAD-S v1.6.0, 2 runs (77 atoms): 119 to 232 s each on 16 vCPUs (AMD EPYC, Intel Xeon).", "search for a cluster's structures at the lone adatom's depth, on the learned potential PET-OMat-S v1.0.0, 2 runs (77 atoms): 102 to 146 s each on 16 vCPUs (Intel Xeon).", "r²SCAN+rVV10 points of a first look at a cluster (first steps chosen on PET-MAD-S v1.6.0, corrected to them), in the DFT code, 9 runs (77 atoms): 19 to 33 s each on one H100.", "r²SCAN+rVV10 points of a first look at a cluster (first steps chosen on PET-OMat-S v1.0.0, corrected to them), in the DFT code, 8 runs (77 atoms): 17 to 33 s each on one H100.", "PBEsol points that relax a cluster, with the search for lower states, in the DFT code, 3 runs (77 atoms): 153 to 956 s each on 16 vCPUs (AMD EPYC, Intel Xeon).", "rev-vdW-DF2 points that relax a cluster, with the search for lower states, in the DFT code, 2 runs (77 atoms): 509 to 607 s each on 16 vCPUs (AMD EPYC, Intel Xeon).", "r²SCAN+rVV10 single points of a cluster lifted off its slab, with the search for lower states, in the DFT code, 2 runs (5 atoms): 323 to 497 s each on 8 vCPUs (AMD EPYC)."]}